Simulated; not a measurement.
{"material": "Pm-3m TmIn₃(100) on P4₂/mnm MgF₂(100)", "family": "metals on semiconductors and insulators", "design": {"substrate": "MgF2", "film": "TmIn3", "fit": 1}, "method": "One abrupt interface between two stoichiometric slabs in vacuum, at 0 K, with the film strained to the substrate. Indices are on the axes of each space group's standard setting. Each crystal was relaxed beforehand in r²SCAN+rVV10 in VASP. The learned potential PET-MAD ranked its faces and endings, and with D3 chose the arrangement, and but for magnetic metals and some other magnets set the film's thinning and inner displacements and each slab's far face, which DFT holds as they are. r²SCAN+rVV10 in our DFT code (PAW, 480 eV, dipole correction) relaxed up to 6 Å on each side of the interface, and the same atoms of each slab alone, for up to three pairs of endings. The values are those of the pair with the highest work of separation less the cost of its two cuts, which is the potential's less what the bare slabs gain in DFT. Band edges are those of the unstrained bulk crystals in HSE06, plus any spin–orbit shift from r²SCAN in VASP, lined up by the atoms' potentials in each slab's middle, and followed to the interface along any field there.", "check_against_measurements": {"summary": "The barriers were compared with published measurements on 249 pairs, whatever face was measured and with a pair's two barriers related by its measured gap, and were 0.45 eV off for electrons and 0.53 for holes (root mean square), with the largest misses on wide gaps. Their differences between two substrates under one metal beat predicting none, though for electrons only narrowly without the gaps of over 5 eV, but those between two metals on one substrate didn't: they were 0.44 eV off against 0.38, though 70% of those measured at 0.2 eV or more had the right sign. The works were compared with those of 62 pairs, mostly from liquid drops on ceramics or glass and then raised by 28% (the median by which the solid metals' calculated surface energies exceed their liquids' measured surface tensions), and were 0.76 J/m² too high on average, most of all on nitrides, SiC and diamond, and their differences were worse than predicting none (1.04 against 0.54 J/m²). The dipole is unchecked. Where two metals' barriers were calculated to differ by 0.65 eV or more, the measured difference was typically a third of that, so a ranking of metals is the calculation's, and may not hold in real contacts. The 25 electron barriers that were calculated at 0.6 eV or less, with 1.5 eV or more for holes, were 0.5 eV too low on average. About a fifth of the library was added after this comparison: most of its magnets, ordered alloys and semimetals, every crystal of over 24 atoms, and those with Pr, Nd or a noble gas. Eleven electron barriers with those metals, seven of them Cr's, were then 0.77 eV off, or 0.43 without Cr on BN, which was 2.2 eV too low. Three more were stopped unfinished.", "properties": {"electron barrier": {"bar": "missed, with an error in a change of substrate of 0.63 eV, against a bar of 0.40 and 1.31 for predicting no change", "least_change_taken_as_resolved": "0.65 eV"}, "hole barrier": {"bar": "missed, with an error in a change of substrate of 0.80 eV, against a bar of 0.40 and 1.71 for predicting no change", "least_change_taken_as_resolved": "0.8 eV"}}, "failed": {"a barrier's change between two metals on one substrate": "an error of 0.44 eV, against a bar of 0.40 and 0.38 for predicting no change", "work of separation": "an error in a change of 1.04 J/m², against a bar of 0.45 and 0.54 for predicting no change"}}, "known_limit": "Against measurements of liquid metals on crystals with a gap, this method's works of separation did worse than predicting no change. They are those of ideal, clean faces, and can be many times the measured ones, above all on diamond, SiC and nitrides. Where our DFT code holds a lanthanide's 4f shell in the core, it uses pslibrary's PAW files with an added f projector. That projector was set by agreement with VASP, so a repeat in VASP isn't wholly independent.", "warnings": ["The 4f electrons of Tm are held in the core, as for a trivalent atom, by pslibrary's PAW files with an added f projector that was set by agreement with VASP.", "Nothing tests how far the two crystals would react in time, or whether this interface could be grown. Other faces, endings or oxygen contents can give very different values."], "substrate": {"formula": "MgF2", "space_group": "P4_2/mnm", "lattice_lengths_A": [4.586, 4.586, 3.027], "face": "(100)", "cells_in_the_ending": 1, "outer_planes_before_relaxing": "F, Mg at 0.9 Å, F at 1.8 Å, F at 2.3 Å", "on_the_relaxed_bare_face": "each element's outermost atom lies at a depth of 0.0 Å for F and 1.0 Å for Mg", "hse06_gap_eV": 9.63, "r2scan_rvv10_gap_without_spin_orbit_coupling_eV": 8.14, "spin_orbit_coupling_included": false, "bare_ionisation_energy_eV": 11.62, "bare_electron_affinity_eV": 1.98}, "film": {"formula": "TmIn3", "space_group": "Pm-3m", "lattice_lengths_A": [4.554, 4.554, 4.554], "face": "(100)", "cells_in_the_ending": 1, "outer_planes_before_relaxing": "TmIn, In₂ at 2.3 Å", "on_the_relaxed_bare_face": "each element's outermost atom lies at a depth of 0.0 Å for In and 0.2 Å for Tm", "note": "The lattice lengths are the unstrained crystal's, and the bare levels the strained film's.", "bare_work_function_eV": 3.62}, "fit": "2 cells of TmIn₃(100) on 3 of MgF₂(100), with [010] along [010], in 41.6 Å² and 96 atoms; the film is strained by +0.7% and −0.3% in the plane and −0.1% along its normal", "values": {"electron_barrier_eV": 1.74, "hole_barrier_eV": 7.9, "work_of_separation_J_per_m2": 0.98, "shortest_distance_across_A": 2.19, "interface_dipole_eV": -0.11}, "standard_errors": {}, "definitions": {"electron_barrier_eV": "The substrate's conduction edge less the Fermi level.", "hole_barrier_eV": "The Fermi level less the substrate's valence edge.", "work_of_separation_J_per_m2": "The energy to part the interface into two relaxed slabs, with the film still strained.", "shortest_distance_across_A": "The shortest distance between an atom of the substrate and one of the film.", "interface_dipole_eV": "How far joining raises the film's levels against the substrate's, from where a common vacuum level puts them."}, "search": ["the learned potential PET-MAD, with D3's dispersion, relaxed 32 placings of 2 pairs of endings, and has a work of separation of 0.90 J/m² for this one", "MgF₂ ends, before relaxing and in one cell of its face, in F, Mg at 0.9 Å, F at 1.8 Å, F at 2.3 Å", "TmIn₃ ends, before relaxing and in one cell of its face, in TmIn, In₂ at 2.3 Å", "the potential has no spin, and was given Y in place of Tm"], "other_endings": ["in the same DFT with TmIn₃ ending in In₂, TmIn at 2.3 Å, which ranks 0.73 J/m² behind: electron barrier 2.18 eV, hole barrier 7.45 eV, dipole +0.12 eV and work of separation 0.27 J/m², with a bare work function of 4.28 eV for TmIn₃ and In–F nearest across (its joined cell's furthest atom, of F, moved 0.20 Å)"], "bonding": "shortest distance across 2.19 Å (Tm–F, the film's atom first); contacts within 1.17 times their covalent radii and 0.7 Å of both atoms' shortest: Tm–F 7.2 per nm² at 2.19–2.34 Å, In–Mg 4.8 per nm² at 3.11 Å", "structure": {"cell_A": [[0.0, 4.586, 0.0], [-9.08, 0.0, 0.0], [0.0, 0.0, 46.08]], "symbols": "F Mg F F Mg F F Mg F F Mg F F Mg F F Mg F F Mg F F Mg F F Mg F F Mg F F Mg F F Mg F F Mg F F Mg F F Mg F F Mg F F Mg F F Mg F F Mg F F Mg F F Mg F F Mg F F Mg F F Mg F In In Tm In In In Tm In In In Tm In In In Tm In In In Tm In In In Tm In", "substrate_atoms": 72, "positions_from_the_learned_potential_A": [[-6.05, 1.64, 7.12], [-4.54, 2.24, 8.1], [-6.05, 3.31, 8.95], [-4.54, 0.95, 9.56], [-6.05, 0.0, 10.44], [-4.54, 3.66, 11.33], [-6.05, 1.37, 11.85], [-4.54, 2.29, 12.75], [-6.05, 3.2, 13.65], [-4.54, 0.9, 14.14], [-6.05, 0.0, 15.04], [-4.54, 3.68, 15.95], [-6.05, 1.39, 16.43], [-4.54, 2.29, 17.33], [-6.05, 3.2, 18.24], [-4.54, 0.9, 18.72], [-6.05, 0.0, 19.63], [-4.54, 3.67, 20.58], [-6.02, 1.35, 21.11], [-4.54, 2.32, 22.01], [-6.08, 3.27, 22.88], [-4.54, 1.01, 23.6], [-6.1, 4.57, 24.38], [-4.53, 3.58, 25.13], [-3.03, 1.64, 7.12], [-1.51, 2.24, 8.1], [-3.03, 3.31, 8.95], [-1.51, 0.95, 9.56], [-3.03, 0.0, 10.44], [-1.51, 3.66, 11.33], [-3.03, 1.37, 11.85], [-1.51, 2.29, 12.75], [-3.03, 3.2, 13.65], [-1.51, 0.9, 14.14], [-3.03, 0.0, 15.04], [-1.51, 3.68, 15.95], [-3.03, 1.39, 16.43], [-1.51, 2.29, 17.33], [-3.03, 3.2, 18.24], [-1.51, 0.9, 18.72], [-3.03, 0.0, 19.63], [-1.52, 3.67, 20.53], [-3.05, 1.35, 21.11], [-1.54, 2.3, 21.88], [-2.99, 3.27, 22.87], [-1.55, 1.05, 23.45], [-2.98, 4.57, 24.36], [-1.29, 3.72, 25.1], [-0.0, 1.64, 7.12], [-7.57, 2.24, 8.1], [-0.0, 3.31, 8.95], [-7.57, 0.95, 9.56], [-0.0, 0.0, 10.44], [-7.57, 3.66, 11.33], [-9.08, 1.37, 11.85], [-7.57, 2.29, 12.75], [0.0, 3.2, 13.65], [-7.57, 0.9, 14.14], [0.0, 0.0, 15.04], [-7.57, 3.68, 15.95], [0.0, 1.39, 16.43], [-7.57, 2.29, 17.33], [0.0, 3.2, 18.24], [-7.57, 0.9, 18.72], [0.0, 0.0, 19.63], [-7.56, 3.67, 20.53], [-9.08, 1.29, 21.12], [-7.53, 2.3, 21.89], [-9.08, 3.22, 22.7], [-7.53, 1.05, 23.46], [-9.08, 0.02, 23.95], [-7.79, 3.7, 25.09], [-6.79, 3.4, 38.96], [-9.05, 1.11, 38.96], [-9.06, 3.4, 36.48], [-6.79, 1.11, 36.61], [-6.79, 3.41, 34.21], [-9.06, 1.11, 34.21], [-9.06, 3.4, 31.88], [-6.8, 1.11, 31.92], [-6.84, 3.42, 29.56], [-9.06, 1.11, 29.5], [-9.07, 3.4, 27.09], [-6.73, 1.14, 27.39], [-2.25, 3.4, 38.96], [-4.51, 1.11, 38.96], [-4.52, 3.4, 36.48], [-2.25, 1.11, 36.61], [-2.25, 3.41, 34.21], [-4.52, 1.11, 34.21], [-4.52, 3.41, 31.9], [-2.24, 1.11, 31.92], [-2.21, 3.42, 29.56], [-4.53, 1.12, 29.64], [-4.52, 3.42, 27.38], [-2.31, 1.14, 27.4]], "relaxed_positions_A": [[-6.05, 1.64, 7.12], [-4.54, 2.24, 8.1], [-6.05, 3.31, 8.95], [-4.54, 0.95, 9.56], [-6.05, 0.0, 10.44], [-4.54, 3.66, 11.33], [-6.05, 1.37, 11.85], [-4.54, 2.29, 12.75], [-6.05, 3.2, 13.65], [-4.54, 0.9, 14.14], [-6.05, 0.0, 15.04], [-4.54, 3.68, 15.95], [-6.05, 1.39, 16.43], [-4.54, 2.29, 17.33], [-6.05, 3.2, 18.24], [-4.54, 0.9, 18.72], [-6.05, 0.0, 19.63], [-4.54, 3.66, 20.55], [-6.03, 1.37, 21.07], [-4.54, 2.3, 22.04], [-6.07, 3.27, 22.86], [-4.54, 0.96, 23.53], [-6.1, 4.56, 24.4], [-4.54, 3.54, 25.12], [-3.03, 1.64, 7.12], [-1.51, 2.24, 8.1], [-3.03, 3.31, 8.95], [-1.51, 0.95, 9.56], [-3.03, 0.0, 10.44], [-1.51, 3.66, 11.33], [-3.03, 1.37, 11.85], [-1.51, 2.29, 12.75], [-3.03, 3.2, 13.65], [-1.51, 0.9, 14.14], [-3.03, 0.0, 15.04], [-1.51, 3.68, 15.95], [-3.03, 1.39, 16.43], [-1.51, 2.29, 17.33], [-3.03, 3.2, 18.24], [-1.51, 0.9, 18.72], [-3.03, 0.0, 19.63], [-1.52, 3.66, 20.5], [-3.05, 1.37, 21.07], [-1.54, 2.31, 21.92], [-3.0, 3.27, 22.86], [-1.55, 1.0, 23.39], [-2.97, 4.56, 24.4], [-1.27, 3.62, 25.05], [-0.0, 1.64, 7.12], [-7.57, 2.24, 8.1], [-0.0, 3.31, 8.95], [-7.57, 0.95, 9.56], [-0.0, 0.0, 10.44], [-7.57, 3.66, 11.33], [-9.08, 1.37, 11.85], [-7.57, 2.29, 12.75], [0.0, 3.2, 13.65], [-7.57, 0.9, 14.14], [0.0, 0.0, 15.04], [-7.57, 3.68, 15.95], [0.0, 1.39, 16.43], [-7.57, 2.29, 17.33], [0.0, 3.2, 18.24], [-7.57, 0.9, 18.72], [0.0, 0.0, 19.63], [-7.56, 3.66, 20.5], [-9.08, 1.33, 21.07], [-7.54, 2.31, 21.92], [-9.08, 3.27, 22.67], [-7.53, 1.0, 23.39], [-9.08, 0.04, 24.01], [-7.8, 3.62, 25.05], [-6.8, 3.36, 38.67], [-9.07, 1.07, 38.67], [-9.07, 3.36, 36.19], [-6.8, 1.07, 36.32], [-6.8, 3.36, 33.93], [-9.07, 1.07, 33.93], [-9.07, 3.36, 31.66], [-6.81, 1.07, 31.69], [-6.85, 3.37, 29.37], [-9.07, 1.06, 29.31], [-9.07, 3.34, 26.98], [-6.77, 1.11, 27.21], [-2.26, 3.36, 38.67], [-4.53, 1.07, 38.67], [-4.53, 3.36, 36.19], [-2.26, 1.07, 36.32], [-2.26, 3.36, 33.93], [-4.53, 1.07, 33.93], [-4.53, 3.37, 31.66], [-2.25, 1.07, 31.69], [-2.22, 3.37, 29.37], [-4.53, 1.08, 29.46], [-4.53, 3.39, 27.31], [-2.3, 1.11, 27.21]], "largest_force_eV_per_A": 0.058}, "run_times": ["structure search with the learned potential PET-MAD and D3 (96 atoms): 253 s on 16 vCPUs (AMD EPYC).", "r²SCAN+rVV10 potentials and edges of a bulk crystal in our DFT code (6 atoms): 3 s on 16 vCPUs (AMD EPYC).", "HSE06 band edges of a bulk crystal in our DFT code (6 atoms): 5 s on 16 vCPUs (Intel Xeon).", "r²SCAN+rVV10 relaxation of a slab in our DFT code, 5 runs (24 to 96 atoms): 51 to 411 s each on 16 vCPUs (AMD EPYC, Intel Xeon).", "r²SCAN+rVV10 single point of a slab in our DFT code, 5 runs (24 to 96 atoms): 54 to 261 s each on 16 vCPUs (Intel Xeon)."]}